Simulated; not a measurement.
{"material": "amorphous Si₆₁Al₂₂Y₁₇ oxide", "family": "silicate, aluminate and oxynitride glasses", "design": {"Al": 22, "Mg": 0, "Sr": 0, "La": 0, "Y": 17, "Sc": 0, "Ta": 0, "Ti": 0, "nitrogen": 0}, "nominal_atomic_percent": {"Si": 21.75, "Al": 7.84, "Y": 6.06, "O": 64.35}, "method": "One small cell of this glass, which a learned potential quenched from the melt. r²SCAN in the DFT code relaxed the atoms without spin, in a cell whose volume the potential had set, and HSE06 was run on the result. A gap lies between a cell's highest filled and lowest empty levels at Γ, so tail and defect states count. The formation energy is from the elements' crystals and O₂ and N₂ molecules, with no correction. The quench is many orders of magnitude faster than any real melt's, and the glass has no hydrogen or pores, so a deposited film may be denser or lighter. This composition may crystallise or unmix when it is really melted.", "check_against_measurements": "None of these values has been checked against measurements.", "atoms_in_the_cell": {"Al": 5, "O": 51, "Si": 18, "Y": 5}, "shows_crystalline_order": false, "formation_energy_ev_per_atom": -3.105, "r2scan_gap_ev": 4.888, "hse06_gap_ev": 6.002, "relaxation": {"converged": true, "steps": 7, "energy_change_ev": -0.085, "largest_force_left_ev_per_angstrom": 0.014}, "structure_from_the_learned_potential": {"cubic_cell_side_angstrom": 10.371, "positions_angstrom": {"Al": [[2.827, 5.156, 3.081], [4.695, 7.36, 7.921], [2.409, 0.137, 5.178], [0.224, 7.907, 2.359], [7.036, 1.588, 5.687]], "O": [[2.581, 1.822, 4.777], [0.788, 9.793, 9.492], [0.611, 0.026, 5.549], [3.083, 9.356, 4.029], [8.492, 6.188, 9.332], [1.252, 1.989, 9.711], [9.672, 9.358, 2.382], [7.317, 2.964, 4.676], [5.847, 0.256, 5.645], [3.379, 8.122, 9.079], [9.875, 2.537, 5.758], [3.442, 6.173, 7.63], [9.78, 1.361, 3.416], [3.781, 3.98, 2.081], [10.295, 5.194, 5.625], [5.407, 4.119, 8.668], [6.627, 8.654, 3.163], [8.133, 8.768, 8.786], [1.343, 0.714, 1.791], [8.95, 7.673, 5.952], [6.136, 6.946, 8.7], [6.655, 2.314, 7.253], [3.798, 1.145, 0.819], [10.22, 4.47, 0.014], [6.032, 2.085, 10.161], [3.467, 6.735, 3.278], [3.306, 10.251, 6.652], [9.409, 0.848, 8.361], [5.858, 4.729, 3.521], [1.006, 7.437, 7.878], [9.683, 4.201, 7.847], [6.915, 7.83, 0.618], [4.225, 3.085, 6.471], [2.776, 4.39, 4.583], [5.231, 8.369, 6.538], [7.894, 3.638, 9.574], [8.388, 0.405, 5.491], [10.31, 7.026, 3.808], [9.444, 0.976, 0.622], [5.711, 2.25, 2.351], [1.956, 5.985, 9.909], [1.928, 8.349, 1.921], [1.664, 3.484, 6.741], [1.493, 4.888, 1.909], [5.449, 10.282, 8.297], [6.261, 10.305, 0.998], [4.435, 8.663, 1.726], [6.227, 4.772, 6.216], [10.261, 6.893, 1.015], [8.01, 5.709, 4.533], [6.039, 4.458, 0.904]], "Si": [[9.445, 6.407, 4.993], [0.118, 3.853, 6.503], [10.131, 0.478, 2.076], [5.377, 3.864, 2.27], [2.827, 3.185, 5.619], [9.086, 4.688, 9.245], [5.59, 3.581, 7.14], [0.081, 0.906, 9.623], [0.793, 5.65, 0.63], [2.326, 6.877, 8.574], [4.865, 9.986, 6.837], [7.437, 7.44, 9.463], [5.366, 1.302, 1.079], [6.111, 8.769, 1.665], [3.265, 8.258, 2.887], [6.915, 4.519, 4.747], [6.332, 3.694, 9.9], [9.836, 1.093, 5.03]], "Y": [[2.092, 2.66, 1.164], [7.344, 0.548, 9.067], [7.088, 8.71, 5.174], [10.067, 9.031, 7.545], [2.66, 9.649, 0.214]]}}, "structure_relaxed_by_dft": {"cubic_cell_side_angstrom": 10.371, "positions_angstrom": {"Al": [[2.808, 5.162, 3.092], [4.663, 7.336, 7.909], [2.426, 0.147, 5.191], [0.199, 7.926, 2.333], [7.056, 1.57, 5.698]], "O": [[2.569, 1.836, 4.82], [0.788, 9.803, 9.485], [0.626, 0.013, 5.538], [3.106, 9.372, 4.04], [8.491, 6.217, 9.323], [1.214, 2.022, 9.675], [9.676, 9.387, 2.343], [7.318, 2.944, 4.683], [5.862, 0.243, 5.659], [3.364, 8.104, 9.055], [9.887, 2.534, 5.765], [3.426, 6.14, 7.609], [9.796, 1.366, 3.418], [3.784, 4.014, 2.083], [10.324, 5.198, 5.6], [5.397, 4.09, 8.687], [6.632, 8.615, 3.158], [8.103, 8.77, 8.776], [1.337, 0.771, 1.761], [8.95, 7.667, 5.932], [6.105, 6.922, 8.702], [6.659, 2.293, 7.266], [3.818, 1.145, 0.79], [10.224, 4.503, 10.363], [6.077, 2.092, 10.206], [3.429, 6.752, 3.27], [3.315, 10.244, 6.672], [9.393, 0.829, 8.353], [5.851, 4.722, 3.553], [0.99, 7.379, 7.909], [9.669, 4.223, 7.83], [6.897, 7.852, 0.602], [4.231, 3.057, 6.476], [2.791, 4.411, 4.606], [5.23, 8.357, 6.54], [7.901, 3.666, 9.567], [8.408, 0.397, 5.495], [10.284, 7.019, 3.77], [9.431, 0.984, 0.598], [5.682, 2.267, 2.373], [2.002, 5.952, 9.929], [1.914, 8.4, 1.918], [1.67, 3.509, 6.767], [1.469, 4.871, 1.914], [5.469, 10.26, 8.307], [6.263, 10.314, 1.049], [4.426, 8.668, 1.728], [6.237, 4.743, 6.235], [10.298, 6.921, 0.972], [8.011, 5.688, 4.547], [6.056, 4.468, 0.922]], "Si": [[9.448, 6.402, 4.978], [0.125, 3.862, 6.493], [10.131, 0.509, 2.057], [5.373, 3.882, 2.286], [2.824, 3.205, 5.64], [9.089, 4.717, 9.233], [5.591, 3.556, 7.16], [0.069, 0.907, 9.6], [0.808, 5.658, 0.631], [2.332, 6.832, 8.579], [4.873, 9.969, 6.842], [7.405, 7.44, 9.446], [5.376, 1.314, 1.106], [6.094, 8.76, 1.674], [3.239, 8.277, 2.887], [6.922, 4.499, 4.766], [6.346, 3.696, 9.918], [9.859, 1.089, 5.032]], "Y": [[2.101, 2.678, 1.103], [7.342, 0.541, 9.094], [7.086, 8.697, 5.175], [10.076, 8.977, 7.557], [2.672, 9.638, 0.177]]}}, "run_times": ["a learned potential's quench at 7 K/ps in LAMMPS, 4 melts to a run, 4 runs (401 atoms): 3,207 to 3,321 s each on 4 vCPUs (AMD EPYC).", "a learned potential's quench of 6 small cells in LAMMPS (81 atoms): 237 s on 4 vCPUs (AMD EPYC).", "r²SCAN relaxation, 6 runs (79 to 81 atoms): 31 to 69 s each on 16 vCPUs (AMD EPYC, Intel Xeon).", "r²SCAN single point, 6 runs (79 to 81 atoms): 6 to 28 s each on 16 vCPUs (AMD EPYC, Intel Xeon).", "HSE06 single point, 6 runs (79 to 81 atoms): 25 to 60 s each on 16 vCPUs (AMD EPYC, Intel Xeon)."]}